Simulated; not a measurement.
{"formula": "La3Mg3Pt2Cu", "space_group": "P-62m", "property": "plasma frequency and Fermi velocity", "method": {"name": "r²SCAN", "program": "The DFT code and BoltzTraP2 26.3.1", "known_error": "In our tests on 28 metals, its plasma frequencies missed the measured ones by 13% in the median and were mostly too high, most of all in the magnets Fe and FeSn, at 1.7 and 2.6 times the measured."}, "notes": ["BoltzTraP2 interpolated the bands from 528 irreducible k-points. The sums over the Fermi surface are at 300 K, without spin–orbit coupling. The plasma frequency is Drude's, unscreened. All electrons are taken to have one mean free path λ, which isn't calculated. Correlations that make electrons heavier are left out."], "structure": {"cell": {"a": 7.702, "c": 4.137}, "sites": [["La", "3f", 0.4193, 0, 0], ["Mg", "3g", 0.7653, 0, 0.5], ["Pt", "2d", "1/3", "2/3", 0.5], ["Cu", "1a", 0, 0, 0]], "relaxed_in": "r²SCAN", "starting_structure": "a guess, made by putting other elements into another crystal's structure, and relaxing or resizing it with learned potentials"}, "values": {"plasma_frequency_eV": 3.45, "rms_fermi_velocity_1e5_m_per_s": 4.03, "resistivity_times_mean_free_path_1e-16_ohm_m2": 17.8, "lowest_plasma_frequency_eV": 2.91, "highest_plasma_frequency_eV": 4.34, "resistivity_times_mean_free_path_along_best_axis_1e-16_ohm_m2": 11.6, "resistivity_times_mean_free_path_along_worst_axis_1e-16_ohm_m2": 24.2}, "ground_state": {"method": "r²SCAN", "program": "dft", "energy_above_hull_meV_per_atom": 0, "magnetic_order": "none"}, "notes_on_the_results": {"notes": ["The plasma frequency is 2.91 eV in the ab plane and 4.34 along c, with a root mean square of 3.45. On their own k-mesh, these sums have 0.66 states per eV and atom at the Fermi level.", "The resistivity times λ is 24.2 × 10⁻¹⁶ Ω m² in the ab plane and 11.6 along c, with a harmonic mean of 17.8."]}, "run_times": {"this_property": ["r²SCAN single point with band energies (9 atoms, 250 k-points, bands at 42 k-points): 23 s on 4 vCPUs (AMD EPYC).", "r²SCAN single point with band energies, 6 runs (9 atoms, 250 k-points): from 14 s (bands at 108 k-points) to 29 s (bands at 320 k-points) on 16 vCPUs (AMD EPYC), summing to 2.1 min.", "BoltzTraP2, band interpolation and Boltzmann transport, 4 runs (9 atoms, 7 bands): from 5 s (42 irreducible k-points) to 8 s (528 irreducible k-points) on 4 vCPUs (AMD EPYC), summing to 24 s.", "Together these used 37 vCPU-minutes."]}}